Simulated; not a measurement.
{"title": "I dissolved in Ru₂Al₃, between its sites and at its vacancies", "series": ["I in intermetallic compounds, at vacancies", "I in intermetallic compounds, between the sites", "Light impurities in Ru₂Al₃, at Al vacancies", "Light impurities in Ru₂Al₃, at Ru vacancies", "Light impurities in Ru₂Al₃, between the sites"], "method": "Plane-wave PAW DFT in VASP 6.6.1, in a neutral periodic cell of the ideal crystal, of fixed size, with no spin–orbit coupling. The supercells have no spin, though PBEsol tested the guest's main structures for a moment. The learned potentials PET-MAD-S 1.6 and PET-OMat-S 1.0 proposed structures and shaped the optimiser's steps, and give none of the values. r²SCAN relaxed them with quicker settings: a coarse 2×2×2 k-mesh, a smearing of 0.2 eV, a cutoff of 400 eV, and softer PAW datasets, some with fewer semicore shells. Those also gave the guest's force constants, by central differences with the host held still. Its final energies are single points at 500 eV, with the recommended or harder datasets, on a 5×5×5 mesh in the coarse mesh's density (Harris's energy), extrapolated from a smearing of 0.1 eV to none. For those each structure was given any symmetry that it had within 0.1 Å, and stretched to those datasets' lattice, which was relaxed at 800 eV. r²SCAN+rVV10, PBEsol and RPBE gave single points at those structures on the coarse mesh, stretched to each one's own lattice (for r²SCAN+rVV10 only to first order, by the pressure), and take r²SCAN's correction for the mesh and its force constants. Each relaxed its own gases and elements.", "search": "Each potential relaxed the guest from starts all over the crystal and within 2.8 Å of each vacancy, and shook the lowest forms. Forms with a neighbour of another element in the vacancy, and the guest at that neighbour's site, were also sought. r²SCAN screened the unlike low ones by single points, and relaxed the likeliest. A lower form can be missed, and the guest meets no other defect or guest. Twenty random cases were searched again, harder and from another seed but with the same potentials. They gave no lower interstitial, and one trap that was 0.04 eV lower. ", "definitions": "A solution energy is that of putting one guest atom in the crystal, in the lowest form found, and is positive where that costs energy. It's static unless it has the zero-point energies, of the guest and the gas alone. At a vacancy the guest may take the empty site or lie beside it, and the removed atom joins its own pure element (face-centred cubic Al; hexagonal close-packed Ru), so those energies are lower in a crystal that is poor in that element, and the sites are not for one equilibrium. A binding energy is that gained when an interstitial guest meets a vacancy that is already there. A solubility is the guests per host atom in equilibrium with 1 bar of each named gas, for an ideal gas and guests that don't meet. Above about −2 it only says how far the guest's activity must fall for the solution to be dilute, and any compound that the guest forms with the host would cap it. Values at a temperature count the guest's own harmonic vibrations and its equivalent places, but not the host's vibrations, expansion, melting or changes of phase, which can be worth a decade or two. A relaxation volume is the defect's swelling of the crystal at a fixed shape: the rise in the cell's pressure times its volume, over the bulk modulus for an even scaling of the perfect crystal. A free crystal's can differ much where the crystal is anisotropic or its atoms shift under pressure, and a small one even in sign. The strain energy is roughly what the even swelling would release, and hasn't been taken off.", "known_errors": "We found no sound measurement for this sort of guest and host, so these values are unchecked. In tests, a still finer mesh moved solution and binding energies by up to 0.07 eV (6%) in eight cases, harder datasets at 600 eV by up to 0.04 eV (1%) in six, and a self-consistent density moved five solution energies by up to 0.03 eV (1%). Seventeen metals' vacancies were within 3% of a second program's. The fine mesh's own correction can be 0.6 eV (20 to 60%), so the other methods, which borrow it, aren't wholly independent. The cell's size wasn't tested. Relaxation volumes come from the coarse mesh, and were up to 12% off for five interstitials, and probably about 20% for copper's vacancy, though one doubtful test gave 50%.", "doubts": ["Some of these results are doubtful; see the notes after them."], "host": {"name": "Ru₂Al₃", "structure": "Os₂Al₃ type", "space_group": "I4/mmm (139)", "r²SCAN lattice constants, Å": [3.077, 3.077, 14.277], "r²SCAN bulk modulus, under a uniform stretch with no relaxation, GPa": 199, "supercell": "125 sites, about 13 Å or more from their images", "formation energy, eV per atom": {"r²SCAN": -0.78, "r²SCAN+rVV10": -0.76, "PBEsol": -0.67, "RPBE": -0.68}, "r²SCAN mean Bader charges, e": {"Ru": -2.85, "Al": 1.9}}, "forms": {"as an interstitial": {"solution energy, eV": {"from I₂ gas": {"static": {"r²SCAN": 8.59, "r²SCAN+rVV10": 8.39, "PBEsol": 7.64, "RPBE": 8.2}, "with zero-point energies": {"r²SCAN": 8.62, "r²SCAN+rVV10": 8.42, "PBEsol": 7.67, "RPBE": 8.23}}, "from HI, leaving H₂": {"static": {"r²SCAN": 8.66, "r²SCAN+rVV10": 8.46, "PBEsol": 7.72, "RPBE": 8.24}, "with zero-point energies": {"r²SCAN": 8.69, "r²SCAN+rVV10": 8.49, "PBEsol": 7.75, "RPBE": 8.27}}}, "agreement": "r²SCAN, r²SCAN+rVV10, PBEsol and RPBE put the static solution energy from I₂ gas from 7.64 to 8.59 eV, a spread of 11% of r²SCAN's value.", "log₁₀ of the solubility in this form": {"under I₂": {"100 °C": {"r²SCAN": -121.1, "r²SCAN+rVV10": -118.5, "PBEsol": -108.3, "RPBE": -115.9}, "400 °C": {"r²SCAN": -69.2, "r²SCAN+rVV10": -67.7, "PBEsol": -62.1, "RPBE": -66.3}, "800 °C": {"r²SCAN": -45.1, "r²SCAN+rVV10": -44.1, "PBEsol": -40.6, "RPBE": -43.3}}, "under HI and H₂": {"100 °C": {"r²SCAN": -122.8, "r²SCAN+rVV10": -120.0, "PBEsol": -110.1, "RPBE": -117.1}, "400 °C": {"r²SCAN": -70.3, "r²SCAN+rVV10": -68.8, "PBEsol": -63.3, "RPBE": -67.2}, "800 °C": {"r²SCAN": -45.9, "r²SCAN+rVV10": -45.0, "PBEsol": -41.5, "RPBE": -44.0}}}, "r²SCAN's lowest form": {"form": "The guest is on a site of Al, 0.02 Å from its centre. Site with no atom of its own within 0.7 Å: Al (4.9 Å from the guest). An atom of Al (4.6 Å from the guest) lies off the sites, or shares one. An atom of Al (5.3 Å from the guest) lies off the sites, or shares one.", "guest's nearest atoms' distances, Å": {"Ru": [2.51, 2.51, 2.51, 2.51, 2.68], "Al": [2.83, 2.83, 2.84, 2.84, 2.92, 3.15, 3.16, 3.17, 3.18]}, "guest's Bader charge, e": -0.32, "guest's Bader volume, Å³": 18.9, "quanta of the guest's vibrations, meV": [26, 26, 26], "relaxation volume, Å³": 33.8, "strain energy of the fixed cell, eV": 0.42, "atoms around the guest (x y z from it, Å)": "Ru 1.53 -1.54 -1.26; Ru -1.54 1.54 -1.24; Ru 1.55 1.54 -1.25; Ru -1.54 -1.54 -1.25; Ru 0.05 -0.07 2.67; Al -1.64 -1.66 1.61; Al 1.68 1.63 1.60; Al -1.64 1.64 1.64; Al 1.66 -1.66 1.61; Al -0.01 0.01 -2.92; Al -0.02 -3.15 0.03; Al 0.00 3.16 0.01; Al -3.17 0.00 0.01; Al 3.18 -0.01 0.00"}, "other low forms": [{"static energy over that form, eV": {"r²SCAN": 0.01, "r²SCAN+rVV10": 0.01, "PBEsol": 0.01, "RPBE": 0.01}, "in r²SCAN": {"form": "The guest is on a site of Al, 0.01 Å from its centre. Sites with no atom of their own within 0.7 Å: Al (4.9 Å from the guest), Al (4.9 Å from the guest). An atom of Al (4.5 Å from the guest) lies off the sites, or shares one. An atom of Al (5.2 Å from the guest) lies off the sites, or shares one. An atom of Al (5.2 Å from the guest) lies off the sites, or shares one.", "guest's nearest atoms' distances, Å": {"Ru": [2.51, 2.51, 2.51, 2.51, 2.65], "Al": [2.84, 2.84, 2.84, 2.84, 2.92, 3.16, 3.17, 3.18, 3.18]}, "guest's Bader charge, e": -0.31, "guest's Bader volume, Å³": 18.9, "quanta of the guest's vibrations, meV": [26, 26, 26], "relaxation volume, Å³": 33.8, "strain energy of the fixed cell, eV": 0.42, "atoms around the guest (x y z from it, Å)": "Ru -1.54 -1.54 -1.25; Ru 1.54 -1.54 -1.25; Ru -1.55 1.54 -1.24; Ru 1.55 1.54 -1.24; Ru 0.00 -0.09 2.65; Al -1.66 1.63 1.63; Al 1.66 1.63 1.63; Al -1.65 -1.66 1.61; Al 1.65 -1.66 1.61; Al 0.00 0.01 -2.92; Al 0.00 -3.16 0.03; Al 0.00 3.17 0.01; Al -3.18 0.00 0.01; Al 3.18 0.00 0.01"}}]}, "at the Al vacancy": {"site": "Al has 2 kinds of site, and its lowest vacancy found is on the Wyckoff site 4e with or without the guest.", "lone vacancy's formation energy, eV": {"r²SCAN": 3.29, "r²SCAN+rVV10": 3.36, "PBEsol": 3.15, "RPBE": 2.9}, "solution energy, with the making of the vacancy, eV": {"from I₂ gas": {"static": {"r²SCAN": 3.96, "r²SCAN+rVV10": 3.68, "PBEsol": 3.08, "RPBE": 3.92}, "with zero-point energies": {"r²SCAN": 3.99, "r²SCAN+rVV10": 3.71, "PBEsol": 3.11, "RPBE": 3.95}}, "from HI, leaving H₂": {"static": {"r²SCAN": 4.03, "r²SCAN+rVV10": 3.74, "PBEsol": 3.17, "RPBE": 3.96}, "with zero-point energies": {"r²SCAN": 4.06, "r²SCAN+rVV10": 3.77, "PBEsol": 3.2, "RPBE": 3.99}}}, "binding energy, eV": {"static": {"r²SCAN": 7.92, "r²SCAN+rVV10": 8.07, "PBEsol": 7.71, "RPBE": 7.18}, "with zero-point energies": {"r²SCAN": 7.92, "r²SCAN+rVV10": 8.07, "PBEsol": 7.71, "RPBE": 7.18}}, "agreement": "r²SCAN, r²SCAN+rVV10, PBEsol and RPBE put the static binding energy from 7.18 to 8.07 eV, a spread of 11% of r²SCAN's value.", "log₁₀ of the vacancies per host atom that would trap half of the guests": {"100 °C": {"r²SCAN": -106.4, "r²SCAN+rVV10": -108.4, "PBEsol": -103.5, "RPBE": -96.4}, "400 °C": {"r²SCAN": -58.7, "r²SCAN+rVV10": -59.8, "PBEsol": -57.1, "RPBE": -53.1}, "800 °C": {"r²SCAN": -36.6, "r²SCAN+rVV10": -37.3, "PBEsol": -35.6, "RPBE": -33.1}}, "in r²SCAN": {"form": "The guest is on a site of Al, 0.04 Å from its centre.", "guest's nearest atoms' distances, Å": {"Ru": [2.52, 2.52, 2.52, 2.52, 2.76], "Al": [2.81, 2.81, 2.81, 2.81, 2.93, 3.17, 3.17, 3.17, 3.17]}, "guest's Bader charge, e": -0.38, "guest's Bader volume, Å³": 19.3, "quanta of the guest's vibrations, meV": [25, 25, 25], "relaxation volume, Å³": 10.0, "strain energy of the fixed cell, eV": 0.04, "atoms around the guest (x y z from it, Å)": "Ru 1.54 -1.54 1.27; Ru -1.54 -1.54 1.27; Ru 1.54 1.54 1.27; Ru -1.54 1.54 1.27; Ru 0.00 0.00 -2.76; Al -1.63 1.63 -1.60; Al 1.63 1.63 -1.60; Al -1.63 -1.63 -1.60; Al 1.63 -1.63 -1.60; Al 0.00 0.00 2.93; Al 3.17 0.00 0.01; Al -3.17 0.00 0.01; Al 0.00 -3.17 0.01; Al 0.00 3.17 0.01"}}, "at the Ru vacancy": {"lone vacancy's formation energy, eV": {"r²SCAN": 2.67, "r²SCAN+rVV10": 2.72, "PBEsol": 2.42, "RPBE": 2.34}, "solution energy, with the making of the vacancy, eV": {"from I₂ gas": {"static": {"r²SCAN": 4.99, "r²SCAN+rVV10": 4.71, "PBEsol": 4.03, "RPBE": 4.9}, "with zero-point energies": {"r²SCAN": 5.02, "r²SCAN+rVV10": 4.74, "PBEsol": 4.06, "RPBE": 4.93}}, "from HI, leaving H₂": {"static": {"r²SCAN": 5.07, "r²SCAN+rVV10": 4.78, "PBEsol": 4.11, "RPBE": 4.94}, "with zero-point energies": {"r²SCAN": 5.1, "r²SCAN+rVV10": 4.81, "PBEsol": 4.14, "RPBE": 4.97}}}, "binding energy, eV": {"static": {"r²SCAN": 6.26, "r²SCAN+rVV10": 6.4, "PBEsol": 6.03, "RPBE": 5.64}, "with zero-point energies": {"r²SCAN": 6.26, "r²SCAN+rVV10": 6.4, "PBEsol": 6.03, "RPBE": 5.64}}, "agreement": "r²SCAN, r²SCAN+rVV10, PBEsol and RPBE put the static binding energy from 5.64 to 6.40 eV, a spread of 12% of r²SCAN's value.", "log₁₀ of the vacancies per host atom that would trap half of the guests": {"100 °C": {"r²SCAN": -83.9, "r²SCAN+rVV10": -85.9, "PBEsol": -80.9, "RPBE": -75.5}, "400 °C": {"r²SCAN": -46.2, "r²SCAN+rVV10": -47.3, "PBEsol": -44.5, "RPBE": -41.6}, "800 °C": {"r²SCAN": -28.8, "r²SCAN+rVV10": -29.4, "PBEsol": -27.7, "RPBE": -25.8}}, "in r²SCAN": {"form": "The guest is on a site of Al, 0.03 Å from its centre. An atom of Al (3.1 Å from the guest) stands on a site of Ru.", "guest's nearest atoms' distances, Å": {"Ru": [2.5, 2.5, 2.5, 2.5], "Al": [2.85, 2.85, 2.85, 2.85, 2.87, 3.1, 3.16, 3.16, 3.16, 3.16]}, "guest's Bader charge, e": -0.46, "guest's Bader volume, Å³": 20.1, "quanta of the guest's vibrations, meV": [25, 26, 26], "relaxation volume, Å³": 14.1, "strain energy of the fixed cell, eV": 0.07, "atoms around the guest (x y z from it, Å)": "Ru -1.54 1.54 1.22; Ru 1.54 1.54 1.22; Ru -1.54 -1.54 1.22; Ru 1.54 -1.54 1.22; Al 1.66 -1.66 -1.62; Al -1.66 -1.66 -1.62; Al 1.66 1.66 -1.62; Al -1.66 1.66 -1.62; Al 0.00 0.00 2.87; Al 0.00 0.00 -3.10; Al 0.00 3.16 -0.05; Al -3.16 0.00 -0.05; Al 3.16 0.00 -0.05; Al 0.00 -3.16 -0.05"}}}, "notes_on_the_results": {"doubts": ["In the lowest interstitial at least one of the host's atoms has left its own site, which may take a high barrier. The values assume that such an atom stays near, though it may go off altogether and leave the guest with a vacancy. By the quicker settings, the guest in the undisturbed crystal lies about 2.7 eV higher, and would have a higher solution energy, a stronger binding to vacancies and perhaps a lower barrier, by up to that much.", "The fixed cell holds 0.42 eV of strain with the lowest interstitial, and in a larger one its energy would probably be lower by half of that or more."]}, "run_times": ["a perfect crystal, relaxed in r²SCAN in VASP, 4 runs (1 to 5 atoms): 50 to 1,360 s each on 32 vCPUs (AMD EPYC).", "a perfect crystal, relaxed in PBEsol in VASP, 3 runs (1 to 5 atoms): 27 to 375 s each on 32 vCPUs (AMD EPYC).", "a perfect crystal, relaxed in RPBE in VASP, 3 runs (1 to 5 atoms): 27 to 685 s each on 32 vCPUs (AMD EPYC).", "a perfect crystal, relaxed in r²SCAN+rVV10 in VASP, 3 runs (1 to 5 atoms): 52 to 811 s each on 32 vCPUs (AMD EPYC, Intel Xeon).", "a reference gas, relaxed in r²SCAN in VASP, with its vibrations, 3 runs (2 atoms): 191 to 381 s each on 16 vCPUs (AMD EPYC, Intel Xeon).", "a reference gas, relaxed in PBEsol in VASP, with its vibrations, 3 runs (2 atoms): 65 to 195 s each on 16 vCPUs (AMD EPYC).", "a reference gas, relaxed in RPBE in VASP, with its vibrations, 3 runs (2 atoms): 65 to 102 s each on 16 vCPUs (AMD EPYC).", "a reference gas, relaxed in r²SCAN+rVV10 in VASP, with its vibrations, 3 runs (2 atoms): 435 to 550 s each on 16 vCPUs (AMD EPYC, Intel Xeon).", "single points in r²SCAN and r²SCAN+rVV10 in VASP, with Bader charges by critic2, and r²SCAN's levels on the fine mesh, 12 runs (124 to 126 atoms): 1,997 to 8,226 s each on 32 vCPUs (AMD EPYC, Intel Xeon).", "a PBEsol single point in VASP, on the coarse mesh, 12 runs (124 to 126 atoms): 537 to 1,127 s each on 16 vCPUs (AMD EPYC, Intel Xeon).", "a RPBE single point in VASP, on the coarse mesh, 12 runs (124 to 126 atoms): 545 to 1,239 s each on 16 vCPUs (AMD EPYC, Intel Xeon).", "a search for forms and paths with the learned potential PET-MAD-S 1.6, which only proposes structures (126 atoms): 1,860 s on 8 vCPUs (Intel Xeon).", "a search for forms and paths with the learned potential PET-OMat-S 1.0, which only proposes structures (126 atoms): 870 s on 8 vCPUs (Intel Xeon).", "the choice of the next runs, with any further paths from the learned potential PET-MAD-S 1.6, 22 runs: 3 to 700 s each on 4 vCPUs (AMD EPYC, Intel Xeon).", "a r²SCAN single point in VASP, to screen a proposed structure, 107 runs (124 to 126 atoms): 409 to 1,940 s each on 16 vCPUs (AMD EPYC, Intel Xeon).", "a r²SCAN relaxation in VASP, with the guest's force constants, 13 runs (125 to 126 atoms): 1,496 to 2,990 s each on 32 vCPUs (AMD EPYC, Intel Xeon).", "a r²SCAN search for a saddle in VASP, with the guest's force constants and a descent to its ends, 11 runs (126 atoms): 2,051 to 8,230 s each on 32 vCPUs (AMD EPYC, Intel Xeon).", "a r²SCAN search for a saddle in VASP, from an elastic band, with the guest's force constants and a descent to its ends (126 atoms): 15,094 s on 32 vCPUs (AMD EPYC).", "PBEsol single points in VASP, with and without spin, 4 runs (125 to 126 atoms): 1,074 to 1,617 s each on 16 vCPUs (AMD EPYC, Intel Xeon).", "a search for single sites' forms with the learned potential PET-MAD-S 1.6, which only proposes structures, 2 runs (124 atoms): 373 to 546 s each on 4 vCPUs (AMD EPYC).", "a search for single sites' forms with the learned potential PET-OMat-S 1.0, which only proposes structures, 2 runs (124 atoms): 271 to 340 s each on 4 vCPUs (AMD EPYC).", "a r²SCAN relaxation in VASP, 3 runs (124 atoms): 877 to 1,024 s each on 32 vCPUs (AMD EPYC).", "a search for the guest's forms at a vacancy with the learned potential PET-MAD-S 1.6, which only proposes structures, 4 runs (125 atoms): 236 to 390 s each on 8 vCPUs (AMD EPYC, Intel Xeon).", "a search for the guest's forms at a vacancy with the learned potential PET-OMat-S 1.0, which only proposes structures, 2 runs (125 atoms): 157 to 178 s each on 8 vCPUs (Intel Xeon)."]}